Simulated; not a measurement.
{"material": "Fm-3m Ag(111) on P2₁/c Ba₂TiO₄(10-1)", "family": "metals on semiconductors and insulators", "design": {"substrate": "Ba2TiO4", "film": "Ag", "fit": 1}, "method": "One abrupt interface between two stoichiometric slabs in vacuum, at 0 K, with the film strained to the substrate. Indices are on the axes of each space group's standard setting. Each crystal was relaxed beforehand in r²SCAN+rVV10 in VASP. The learned potential PET-MAD ranked its faces and endings, and with D3 chose the arrangement, and but for magnetic metals and some other magnets set the film's thinning and inner displacements and each slab's far face, which DFT holds as they are. r²SCAN+rVV10 in our DFT code (PAW, 480 eV, dipole correction) relaxed up to 6 Å on each side of the interface, and the same atoms of each slab alone, for up to three pairs of endings. The values are those of the pair with the highest work of separation less the cost of its two cuts, which is the potential's less what the bare slabs gain in DFT. Band edges are those of the unstrained bulk crystals in HSE06, plus any spin–orbit shift from r²SCAN in VASP, lined up by the atoms' potentials in each slab's middle, and followed to the interface along any field there.", "check_against_measurements": {"summary": "The barriers were compared with published measurements on 249 pairs, whatever face was measured and with a pair's two barriers related by its measured gap, and were 0.45 eV off for electrons and 0.53 for holes (root mean square), with the largest misses on wide gaps. Their differences between two substrates under one metal beat predicting none, though for electrons only narrowly without the gaps of over 5 eV, but those between two metals on one substrate didn't: they were 0.44 eV off against 0.38, though 70% of those measured at 0.2 eV or more had the right sign. The works were compared with those of 62 pairs, mostly from liquid drops on ceramics or glass and then raised by 28% (the median by which the solid metals' calculated surface energies exceed their liquids' measured surface tensions), and were 0.76 J/m² too high on average, most of all on nitrides, SiC and diamond, and their differences were worse than predicting none (1.04 against 0.54 J/m²). The dipole is unchecked. Where two metals' barriers were calculated to differ by 0.65 eV or more, the measured difference was typically a third of that, so a ranking of metals is the calculation's, and may not hold in real contacts. The 25 electron barriers that were calculated at 0.6 eV or less, with 1.5 eV or more for holes, were 0.5 eV too low on average. About a fifth of the library was added after this comparison: most of its magnets, ordered alloys and semimetals, every crystal of over 24 atoms, and those with Pr, Nd or a noble gas. Eleven electron barriers with those metals, seven of them Cr's, were then 0.77 eV off, or 0.43 without Cr on BN, which was 2.2 eV too low. Three more were stopped unfinished.", "properties": {"electron barrier": {"bar": "missed, with an error in a change of substrate of 0.63 eV, against a bar of 0.40 and 1.31 for predicting no change", "least_change_taken_as_resolved": "0.65 eV"}, "hole barrier": {"bar": "missed, with an error in a change of substrate of 0.80 eV, against a bar of 0.40 and 1.71 for predicting no change", "least_change_taken_as_resolved": "0.8 eV"}}, "failed": {"a barrier's change between two metals on one substrate": "an error of 0.44 eV, against a bar of 0.40 and 0.38 for predicting no change", "work of separation": "an error in a change of 1.04 J/m², against a bar of 0.45 and 0.54 for predicting no change"}}, "warnings": ["Only those faces of Ba₂TiO₄ that have small cells were tried, so it may have one of lower energy.", "Nothing tests how far the two crystals would react in time, or whether this interface could be grown. Other faces, endings or oxygen contents can give very different values."], "caution": "Some of these results are doubtful; see the notes after them.", "substrate": {"formula": "Ba2TiO4", "space_group": "P2_1/c", "lattice_lengths_A": [6.095, 7.654, 11.82], "face": "(10-1)", "cells_in_the_ending": 1, "outer_planes_before_relaxing": "O₂, O₂ at 1.2 Å, Ba₄Ti₂ at 1.5 Å, O₂ at 1.8 Å (the cut goes through a plane of O₄, and leaves it partly filled, with O₂)", "on_the_relaxed_bare_face": "each element's outermost atom lies at a depth of 0.0 Å for O, 0.5 Å for Ba and 1.2 Å for Ti", "hse06_gap_eV": 5.76, "r2scan_rvv10_gap_without_spin_orbit_coupling_eV": 4.77, "spin_orbit_coupling_included": true, "bare_ionisation_energy_eV": 6.07, "bare_electron_affinity_eV": 0.3}, "film": {"formula": "Ag", "space_group": "Fm-3m", "lattice_lengths_A": [4.083, 4.083, 4.083], "face": "(111)", "cells_in_the_ending": 1, "outer_planes_before_relaxing": "Ag, Ag at 2.4 Å", "note": "The lattice lengths are the unstrained crystal's, and the bare levels the strained film's.", "bare_work_function_eV": 4.51}, "fit": "11 cells of Ag(111) on 1 of Ba₂TiO₄(10-1), with [2-31] along [010], in 80.3 Å² and 139 atoms; the film is strained by +3.3% and −2.0% in the plane and −0.3% along its normal", "values": {"electron_barrier_eV": 2.46, "hole_barrier_eV": 3.3, "work_of_separation_J_per_m2": 0.8, "shortest_distance_across_A": 2.22, "interface_dipole_eV": 1.74}, "standard_errors": {}, "definitions": {"electron_barrier_eV": "The substrate's conduction edge less the Fermi level.", "hole_barrier_eV": "The Fermi level less the substrate's valence edge.", "work_of_separation_J_per_m2": "The energy to part the interface into two relaxed slabs, with the film still strained.", "shortest_distance_across_A": "The shortest distance between an atom of the substrate and one of the film.", "interface_dipole_eV": "How far joining raises the film's levels against the substrate's, from where a common vacuum level puts them."}, "search": ["the learned potential PET-MAD, with D3's dispersion, relaxed 32 placings, and has a work of separation of 0.86 J/m² for this one", "Ba₂TiO₄ ends, before relaxing and in one cell of its face, in O₂, O₂ at 1.2 Å, Ba₄Ti₂ at 1.5 Å, O₂ at 1.8 Å (the cut goes through a plane of O₄, and leaves it partly filled, with O₂)"], "other_endings": [], "bonding": "shortest distance across 2.22 Å (Ag–O, the film's atom first); contacts within 1.17 times their covalent radii and 0.7 Å of both atoms' shortest: Ag–O 2.5 per nm² at 2.22–2.35 Å, Ag–Ba 8.7 per nm² at 3.28–4.07 Å", "structure": {"cell_A": [[7.654, 0.0, 0.0], [0.0, 10.497, 0.0], [0.0, 0.0, 43.2]], "symbols": "O O O O Ba Ba Ti Ti Ba Ba O O O O O O O O Ba Ba Ti Ti Ba Ba O O O O O O O O Ba Ba Ti Ti Ba Ba O O O O O O O O Ba Ba Ti Ti Ba Ba O O O O O O O O Ba Ba Ti Ti Ba Ba O O O O O O O O Ba Ba Ti Ti Ba Ba O O O O Ag Ag Ag Ag Ag Ag Ag Ag Ag Ag Ag Ag Ag Ag Ag Ag Ag Ag Ag Ag Ag Ag Ag Ag Ag Ag Ag Ag Ag Ag Ag Ag Ag Ag Ag Ag Ag Ag Ag Ag Ag Ag Ag Ag Ag Ag Ag Ag Ag Ag Ag Ag Ag Ag Ag", "substrate_atoms": 84, "positions_from_the_learned_potential_A": [[0.94, 0.41, 7.13], [4.83, 2.4, 7.24], [5.27, 5.27, 8.25], [3.7, 9.78, 7.85], [3.8, 7.31, 8.54], [6.05, 0.28, 8.07], [5.72, 3.52, 8.33], [1.97, 10.09, 8.34], [2.19, 2.6, 7.6], [0.02, 6.22, 8.77], [7.55, 3.46, 8.28], [1.31, 8.5, 8.91], [1.93, 0.83, 9.71], [5.3, 2.92, 10.0], [2.4, 5.77, 9.97], [5.89, 7.61, 10.03], [6.22, 10.44, 10.88], [7.56, 5.06, 11.19], [0.02, 2.29, 11.17], [4.98, 5.15, 11.34], [5.53, 8.81, 11.35], [1.67, 5.25, 11.54], [1.2, 8.9, 11.54], [3.81, 1.31, 11.55], [3.76, 8.92, 11.55], [2.44, 3.67, 11.98], [2.03, 6.48, 12.83], [6.31, 8.31, 12.93], [1.34, 0.73, 12.97], [5.62, 2.57, 13.06], [5.21, 5.36, 14.01], [3.91, 0.06, 14.26], [3.83, 7.77, 14.32], [6.45, 0.15, 14.37], [5.97, 3.74, 14.41], [2.14, 0.24, 14.53], [2.62, 3.82, 14.57], [0.0, 6.7, 14.62], [0.08, 3.91, 14.68], [1.38, 9.12, 14.93], [1.79, 1.41, 15.88], [5.17, 3.25, 15.97], [2.49, 6.16, 16.01], [5.86, 8.0, 16.11], [6.27, 0.29, 17.05], [7.57, 5.49, 17.31], [7.65, 2.7, 17.37], [5.03, 5.58, 17.41], [5.51, 9.17, 17.45], [1.69, 5.67, 17.57], [1.21, 9.25, 17.61], [3.82, 1.64, 17.66], [3.74, 9.34, 17.72], [2.44, 4.05, 17.98], [2.03, 6.84, 18.92], [6.31, 8.68, 19.02], [1.34, 1.09, 19.05], [5.62, 2.93, 19.15], [5.28, 5.71, 20.09], [3.9, 0.47, 20.38], [3.84, 8.1, 20.34], [6.45, 0.47, 20.44], [6.02, 4.1, 20.49], [2.13, 0.57, 20.62], [2.68, 4.13, 20.63], [0.01, 7.07, 20.7], [0.13, 4.22, 20.74], [1.45, 9.42, 20.98], [1.79, 1.63, 22.06], [5.31, 3.66, 22.12], [2.42, 6.41, 21.89], [5.69, 8.46, 22.24], [6.33, 0.7, 23.04], [7.63, 5.9, 23.39], [0.01, 3.02, 23.39], [5.1, 6.17, 23.54], [5.63, 9.64, 23.65], [1.78, 5.9, 23.52], [1.49, 9.36, 23.7], [3.91, 2.08, 23.62], [3.92, 10.02, 24.13], [2.4, 4.21, 23.65], [2.62, 7.15, 24.54], [6.73, 8.93, 24.91], [2.54, 2.31, 36.07], [4.2, 2.04, 33.73], [3.78, 3.67, 31.4], [2.65, 2.46, 29.08], [4.37, 2.21, 26.84], [0.45, 4.22, 36.07], [2.11, 3.95, 33.73], [1.69, 5.58, 31.4], [0.59, 4.35, 29.05], [2.24, 4.04, 26.6], [5.32, 3.27, 36.07], [6.98, 2.99, 33.73], [6.56, 4.62, 31.4], [5.46, 3.41, 29.14], [7.1, 3.11, 26.74], [1.15, 7.09, 36.07], [2.81, 6.81, 33.73], [2.39, 8.44, 31.4], [1.26, 7.19, 29.06], [2.92, 6.92, 26.73], [6.02, 6.13, 36.07], [0.02, 5.85, 33.73], [7.26, 7.48, 31.4], [6.14, 6.27, 29.06], [0.11, 5.9, 26.67], [3.23, 5.18, 36.07], [4.89, 4.9, 33.73], [4.47, 6.53, 31.4], [3.34, 5.3, 29.04], [5.03, 4.98, 26.75], [1.84, 9.95, 36.07], [3.5, 9.67, 33.73], [3.08, 0.81, 31.4], [2.0, 10.09, 29.06], [3.65, 9.87, 26.64], [6.71, 8.99, 36.07], [0.72, 8.72, 33.73], [0.3, 10.35, 31.4], [6.82, 9.13, 29.1], [0.84, 8.86, 26.87], [3.93, 8.04, 36.07], [5.59, 7.76, 33.73], [5.17, 9.39, 31.4], [4.04, 8.16, 29.01], [5.72, 7.86, 26.75], [7.41, 1.36, 36.07], [1.42, 1.08, 33.73], [0.99, 2.71, 31.4], [7.53, 1.47, 29.07], [1.56, 1.26, 26.69], [4.63, 0.41, 36.07], [6.29, 0.13, 33.73], [5.86, 1.76, 31.4], [4.75, 0.51, 29.05], [6.46, 0.33, 26.67]], "relaxed_positions_A": [[0.94, 0.41, 7.13], [4.83, 2.4, 7.24], [5.27, 5.27, 8.25], [3.7, 9.78, 7.85], [3.8, 7.31, 8.54], [6.05, 0.28, 8.07], [5.72, 3.52, 8.33], [1.97, 10.09, 8.34], [2.19, 2.6, 7.6], [0.02, 6.22, 8.77], [7.55, 3.46, 8.28], [1.31, 8.5, 8.91], [1.93, 0.83, 9.71], [5.3, 2.92, 10.0], [2.4, 5.77, 9.97], [5.89, 7.61, 10.03], [6.22, 10.44, 10.88], [7.56, 5.06, 11.19], [0.02, 2.29, 11.17], [4.98, 5.15, 11.34], [5.53, 8.81, 11.35], [1.67, 5.25, 11.54], [1.2, 8.9, 11.54], [3.81, 1.31, 11.55], [3.76, 8.92, 11.55], [2.44, 3.67, 11.98], [2.03, 6.48, 12.83], [6.31, 8.31, 12.93], [1.34, 0.73, 12.97], [5.62, 2.57, 13.06], [5.21, 5.36, 14.01], [3.91, 0.06, 14.26], [3.83, 7.77, 14.32], [6.45, 0.15, 14.37], [5.97, 3.74, 14.41], [2.14, 0.24, 14.53], [2.62, 3.82, 14.57], [0.0, 6.7, 14.62], [0.08, 3.91, 14.68], [1.38, 9.12, 14.93], [1.79, 1.41, 15.88], [5.17, 3.25, 15.97], [2.49, 6.16, 16.01], [5.86, 8.0, 16.11], [6.27, 0.29, 17.05], [7.57, 5.49, 17.31], [7.65, 2.7, 17.37], [5.03, 5.58, 17.41], [5.51, 9.17, 17.45], [1.69, 5.67, 17.57], [1.21, 9.25, 17.61], [3.82, 1.64, 17.66], [3.74, 9.34, 17.72], [2.44, 4.05, 17.98], [2.03, 6.84, 18.92], [6.31, 8.68, 19.02], [1.34, 1.09, 19.05], [5.62, 2.93, 19.15], [5.27, 5.72, 20.08], [3.9, 0.47, 20.38], [3.84, 8.11, 20.34], [6.45, 0.48, 20.46], [6.01, 4.11, 20.49], [2.13, 0.57, 20.62], [2.67, 4.16, 20.65], [0.01, 7.06, 20.7], [0.13, 4.24, 20.71], [1.44, 9.41, 20.97], [1.77, 1.62, 22.06], [5.32, 3.67, 22.12], [2.44, 6.45, 21.88], [5.7, 8.47, 22.22], [6.34, 0.7, 23.04], [7.66, 5.94, 23.35], [0.01, 3.04, 23.38], [5.12, 6.19, 23.56], [5.63, 9.63, 23.64], [1.81, 5.91, 23.5], [1.47, 9.33, 23.71], [3.9, 2.06, 23.59], [3.92, 10.0, 24.14], [2.4, 4.21, 23.57], [2.66, 7.13, 24.55], [6.71, 8.9, 24.91], [2.51, 2.33, 36.07], [4.17, 2.05, 33.73], [3.75, 3.68, 31.4], [2.65, 2.45, 29.08], [4.38, 2.22, 26.85], [0.42, 4.23, 36.07], [2.08, 3.96, 33.73], [1.66, 5.59, 31.4], [0.58, 4.35, 29.06], [2.24, 4.04, 26.66], [5.29, 3.28, 36.07], [6.95, 3.0, 33.73], [6.53, 4.63, 31.4], [5.45, 3.41, 29.14], [7.11, 3.12, 26.76], [1.12, 7.1, 36.07], [2.78, 6.82, 33.73], [2.36, 8.45, 31.4], [1.25, 7.19, 29.07], [2.93, 6.92, 26.74], [5.99, 6.14, 36.07], [-0.0, 5.87, 33.73], [7.23, 7.5, 31.4], [6.14, 6.27, 29.07], [0.13, 5.92, 26.71], [3.21, 5.19, 36.07], [4.87, 4.91, 33.73], [4.44, 6.54, 31.4], [3.34, 5.3, 29.05], [5.04, 5.0, 26.78], [1.81, 9.96, 36.07], [3.48, 9.68, 33.73], [3.05, 0.82, 31.4], [2.0, 10.11, 29.06], [3.65, 9.88, 26.65], [6.69, 9.01, 36.07], [0.69, 8.73, 33.73], [0.27, 10.36, 31.4], [6.81, 9.13, 29.09], [0.86, 8.87, 26.9], [3.9, 8.05, 36.07], [5.56, 7.77, 33.73], [5.14, 9.41, 31.4], [4.04, 8.17, 29.02], [5.73, 7.86, 26.77], [7.38, 1.37, 36.07], [1.39, 1.09, 33.73], [0.97, 2.73, 31.4], [7.53, 1.48, 29.07], [1.56, 1.25, 26.7], [4.6, 0.42, 36.07], [6.26, 0.14, 33.73], [5.84, 1.77, 31.4], [4.76, 0.52, 29.05], [6.47, 0.33, 26.69]], "largest_force_eV_per_A": 0.072}, "notes_on_the_results": {"known_limit": "Against measurements of liquid metals on crystals with a gap, this method's works of separation did worse than predicting no change. They are those of ideal, clean faces, and can be many times the measured ones, above all on diamond, SiC and nitrides. ", "warnings": ["Ba₂TiO₄'s bare levels, and so the dipole, are those of its partly filled plane, and may be far from a real surface's. So may the line-up, where the crystals hardly bond.", "Alone, the slab of Ba₂TiO₄ has rearranged, moving an atom of Ba by 1.3 Å. Its bare levels are that slab's, and the work is measured against it."]}, "run_times": ["structure search with the learned potential PET-MAD and D3 (139 atoms): 241 s on 16 vCPUs (AMD EPYC).", "r²SCAN+rVV10 potentials and edges of a bulk crystal in our DFT code (28 atoms): 15 s on 16 vCPUs (AMD EPYC).", "HSE06 band edges of a bulk crystal in our DFT code (28 atoms): 9 s on 60 vCPUs (AMD EPYC).", "r²SCAN+rVV10 relaxation of a slab in our DFT code, 3 runs (55 to 139 atoms): 46 to 436 s each on 16 vCPUs (AMD EPYC).", "r²SCAN+rVV10 single point of a slab in our DFT code, 3 runs (55 to 139 atoms): 77 to 546 s each on 16 vCPUs (AMD EPYC)."]}